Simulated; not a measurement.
{"film": "amorphous Ga–Zn oxide (Ga:Zn = 1:5)", "defect": "an oxygen vacancy", "series": "Oxygen vacancies in amorphous Ga–Zn oxide (Ga:Zn = 1:5), from site to site", "method": "Plane-wave PAW DFT in our DFT code, at the one k-point (¼, ¼, ¼) and at the film's own fixed lattice. r²SCAN found the structures, with the middle of a smooth cutoff at 330 eV in the searches and then at 540 eV. HSE06, DD-PBE0 and HISS are single points at those structures, at 510 eV. DD-PBE0 has 1/ε∞ = 0.288 of exact exchange, by the film's calculated ε∞, and HISS is a double range-separated hybrid. An even number of electrons was relaxed without spin, and then tested for a lower magnetic state in r²SCAN, but in the hybrids only at saddles with a narrow gap. \"HSE06, relaxed\" is no single point, but has each structure converged again in HSE06. At each charge DFT relaxed starting structures about the site, and for a full shell that stayed there a learned potential proposed more. The lowest form at the site was taken, which needn't be the lowest in the cell. Where hops were searched, it then settled, step by step, into any lower minimum that it reaches with its electrons kept, either over less than 0.2 eV or, if that minimum is no hop away, by a way no higher than its lowest hop. Values are for the settled form unless they say otherwise. A vacancy lies at that O site of the perfect film which is left over when all O are matched to those by the least movement, so it can move while trapped electrons stay on some of the same metals. An ionised one often settles at another site, and its main level then includes that move. Annealing, which wasn't done, would let an ionised one find lower sites and the glass close up further about it, and so raise its levels. A hop moves an O or H by over 1.5 Å to another site, or changes what an H is bonded to. It keeps any trapped electrons at every minimum and saddle on its way, and in r²SCAN has a barrier back of at least 0.15 eV. Its barrier is r²SCAN's highest saddle over the start, with no zero-point energy or correction for images. Where it has several, those within 0.1 eV of that one were tested too, and some lower ones, as where its prefactor is large. Its rate adds the waiting time over any of them that lengthens the wait by a quarter or more in some method. An untested one may still be the slowest. A rate is along that one way, and counts no time in any minimum but the start. A hop's end may fall further. A single hop may be undone, so these aren't the activation energies of diffusion. Climbing-image nudged elastic bands (NEBs) ran towards the likeliest neighbouring minima. A saddle was sought at each hump, and any that converged was relaxed down both sides, until saddles, or NEBs with no hump, joined the two ends, or a few rounds had run. The lowest hops found are given, with each sort of end in turn. Rates are from harmonic transition-state theory with quantum modes and no thermal expansion, times Skodje and Truhlar's tunnelling factor for a parabolic barrier. A prefactor is one saddle's rate divided by exp(−barrier/kT), so it includes the zero-point energy, which the barrier leaves out. Every method's rate has r²SCAN's prefactor, in which any other mode within 15 cm⁻¹ of zero counts as 15. The modes are the whole cell's, at the lower cutoff. Structures and charges are r²SCAN's. In, Ga and Zn count as bonded to O within 2.65, 2.35 and 2.5 Å, and to H within 2.45, 2.2 and 2.25. A bond to O is broken or made if it passes that by 0.15 Å on both sides. Coordinates are in Å from the O, the vacant site, the H or the middle of two H.", "film's_making": "The film is modelled by 7 cubic, periodic and stoichiometric cells of 150 atoms, with no surface and no hydrogen of their own. A learned potential cooled each from a melt, at 30 K/ps from 1,900 to 700 K, at no pressure. Most compositions were cooled more slowly, but those like this one then tend to crystallise. 1 more of this film's cells was dropped for beginning to crystallise. r²SCAN relaxed the cells to zero pressure, though a cube keeps a shear stress of about 1 GPa, and aged them: it put a vacancy (neutral, and +2) or a proton at each O, or a hydride beside each metal atom, relaxed, undid that and relaxed again, and kept any form that was over 0.04 eV lower with no O–O or metal–metal bond. A wider search can still find lower ones. A sputtered or ALD film isn't made so, and its structure may differ.", "known_errors": "At 34 sites r²SCAN's search was repeated with twice the effort and another seed. Of their 50 lowest barriers, 37 stayed within 0.05 eV. The rest moved by a median of 24%, and three several-fold, mostly as the defect began in another form. At the full cutoff and with opposite finite differences, 12 hops' r²SCAN prefactors moved by 0.08 of a decade (root mean square; 20%), but the harmonic approximation itself wasn't tested. Converged again in cells eight times as large, in r²SCAN at the lower cutoff, 61 barriers moved by 0.10 eV (root mean square; 12% of their mean), and most where the defect rearranges the film widely. Nine more had saddles whose filled level lay over r²SCAN's conduction edge or within 0.3 eV of it, and at least four of those ionised. Even with their electrons kept at the defect, the nine fell by 25% on average (17% in HSE06 at those structures), and two by over 75%. At the same structures, 31 r²SCAN barriers differed in VASP by 0.05 eV (root mean square; 6%). Against the RPA at the same structures, 36 barriers of defects with H were on average 12% lower in r²SCAN, and 7 to 8% in HSE06 and DD-PBE0, while HISS's scattered by 12%. For 24 of bare vacancies, the root mean square difference was 5% in HSE06 and DD-PBE0, 10% in r²SCAN and 14% in HISS. ", "lab_check": "We found no measured barrier or rate that is known to be this defect's, so these values are unchecked. Models of films' anneals and transistors' drift that were built on like calculations have missed their tests against measurements.", "cell": {"atoms": "Ga12 Zn60 O78", "side_Å": 12.46, "film's_density_g/cm³": 5.27}, "site": "cell 4, site 130 (GaZn3), an O that was chosen at random, apart from its cell's others", "charges": [{"charge": "+2", "start": {"vacant_O_site_in_the_perfect_film": {"its_metals_(and_how_many_O_each_has)": "Ga at 1.84 Å (4 O), Zn at 1.96 Å (4 O), Zn at 2.06 Å (4 O), Zn at 2.15 Å (4 O)", "Bader_charge_e": -1.3, "electron's_potential_energy_over_the_mean_at_O_eV": -0.46}}, "search": "11 relaxations at neighbouring places, 21 NEBs and 25 saddles", "hops": [{"hop": "the vacancy moves", "saddles_on_the_way": 1, "film's_change": {"furthest_move": "O by 1.79 Å", "move_over_0.5_Å": "2 O and 3 Zn", "bonds_broken": "1 Ga–O and 2 Zn–O", "bonds_made": "3 Zn–O"}, "saddle": {"its_unstable_mode_moves_most": "O", "moving_O's_metals": "Ga at 1.79 Å (4 O), Zn at 1.86 Å (4 O)", "atoms_within_3.5_Å_of_the_moving_O_xyz": "O 0.00 0.00 0.00; Ga 0.75 -1.43 -0.78; Zn -1.73 0.55 -0.41; Zn 1.09 2.34 -0.57; O 2.24 -1.64 0.27; O -0.75 2.40 -1.29; Zn -0.22 -1.21 2.60; O 1.16 2.29 1.32; Zn -0.63 1.91 2.10; O -0.52 -2.77 -0.88; O -2.24 1.73 1.08; O 0.14 0.52 3.27; O 1.31 -1.62 -2.60", "imaginary_wavenumber_cm⁻¹": 128}, "end": {"metals_about_the_emptied_site": "GaZn3"}, "end_over_the_start_eV": {"r²SCAN": -0.03, "HSE06": -0.07, "DD-PBE0": -0.08, "HISS": -0.12, "HSE06, relaxed": -0.07}, "barrier_eV": {"r²SCAN": 0.41, "HSE06": 0.41, "DD-PBE0": 0.42, "HISS": 0.45, "HSE06, relaxed": 0.42}, "barrier's_range_across_methods": {"eV": 0.05, "percent_of_their_mean": 11}, "zero-point_change_eV": -0.01, "rates": {"100 °C": {"prefactor_THz": 2.2, "log10_of_the_rate_per_second": {"r²SCAN": 6.9, "HSE06": 6.7, "DD-PBE0": 6.6, "HISS": 6.3, "HSE06, relaxed": 6.7}, "range_in_decades": 0.6}, "250 °C": {"prefactor_THz": 2.2, "log10_of_the_rate_per_second": {"r²SCAN": 8.4, "HSE06": 8.4, "DD-PBE0": 8.2, "HISS": 8.0, "HSE06, relaxed": 8.3}, "range_in_decades": 0.4}, "400 °C": {"prefactor_THz": 2.2, "log10_of_the_rate_per_second": {"r²SCAN": 9.3, "HSE06": 9.2, "DD-PBE0": 9.2, "HISS": 9.0, "HSE06, relaxed": 9.2}, "range_in_decades": 0.3}}}, {"hop": "the vacancy moves", "saddles_on_the_way": 1, "film's_change": {"furthest_move": "O by 2.24 Å", "move_over_0.5_Å": "7 O, 6 Zn and 1 Ga", "bonds_broken": "1 Ga–O and 6 Zn–O", "bonds_made": "6 Zn–O"}, "saddle": {"its_unstable_mode_moves_most": "O", "moving_O's_metals": "Zn at 1.76 Å (3 O), Ga at 1.81 Å (4 O), Zn at 2.09 Å (4 O)", "atoms_within_3.5_Å_of_the_moving_O_xyz": "O 0.00 0.00 0.00; Zn 0.11 0.92 -1.50; Ga -1.02 -0.75 1.29; Zn 2.00 0.13 0.58; O 0.31 -1.16 2.46; O 2.31 1.30 -1.02; O 2.16 -1.89 0.13; O -2.09 -2.06 0.57; Zn 1.13 -2.63 -1.30; O -2.38 -0.28 2.44; O 0.31 2.35 -2.55", "imaginary_wavenumber_cm⁻¹": 47}, "end": {"metals_about_the_emptied_site": "Zn3"}, "end_over_the_start_eV": {"r²SCAN": 0.21, "HSE06": 0.18, "DD-PBE0": 0.14, "HISS": 0.04, "HSE06, relaxed": 0.17}, "barrier_eV": {"r²SCAN": 0.62, "HSE06": 0.58, "DD-PBE0": 0.55, "HISS": 0.39, "HSE06, relaxed": 0.59}, "barrier's_range_across_methods": {"eV": 0.23, "percent_of_their_mean": 42}, "zero-point_change_eV": 0.06, "rates": {"100 °C": {"prefactor_THz": 0.71, "log10_of_the_rate_per_second": {"r²SCAN": 3.4, "HSE06": 4.0, "DD-PBE0": 4.5, "HISS": 6.5, "HSE06, relaxed": 3.9}, "range_in_decades": 3.1}, "250 °C": {"prefactor_THz": 1.0, "log10_of_the_rate_per_second": {"r²SCAN": 6.0, "HSE06": 6.4, "DD-PBE0": 6.8, "HISS": 8.2, "HSE06, relaxed": 6.4}, "range_in_decades": 2.2}, "400 °C": {"prefactor_THz": 1.2, "log10_of_the_rate_per_second": {"r²SCAN": 7.4, "HSE06": 7.7, "DD-PBE0": 8.0, "HISS": 9.1, "HSE06, relaxed": 7.7}, "range_in_decades": 1.7}}}, {"hop": "the vacancy moves", "saddles_on_the_way": 2, "film's_change": {"furthest_move": "O by 2.27 Å", "move_over_0.5_Å": "2 O, 1 Zn and 1 Ga", "bonds_broken": "2 Ga–O and 1 Zn–O", "bonds_made": "4 Zn–O"}, "saddle": {"its_unstable_mode_moves_most": "O", "moving_O's_metals": "Ga at 1.72 Å (3 O), Zn at 1.96 Å (4 O)", "atoms_within_3.5_Å_of_the_moving_O_xyz": "O 0.00 0.00 0.00; Ga -1.53 -0.75 -0.22; Zn 1.90 0.01 -0.50; O 2.27 0.50 1.33; Ga 1.20 -0.57 2.40; Zn 0.29 0.37 -2.87; O 1.77 -1.98 -1.24; O -2.72 -0.39 1.14; O 2.00 1.13 -2.16; Zn 1.29 -2.91 0.29; Zn -0.79 3.25 -0.22; O -2.55 -2.08 -0.79; O -0.72 -1.11 -3.14; O -0.88 2.86 1.67", "imaginary_wavenumber_cm⁻¹": 158}, "end": {"metals_about_the_emptied_site": "Ga2Zn"}, "end_over_the_start_eV": {"r²SCAN": -0.09, "HSE06": -0.09, "DD-PBE0": -0.06, "HISS": -0.01, "HSE06, relaxed": -0.09}, "barrier_eV": {"r²SCAN": 0.7, "HSE06": 0.75, "DD-PBE0": 0.78, "HISS": 0.83, "HSE06, relaxed": 0.76}, "barrier's_range_across_methods": {"eV": 0.13, "percent_of_their_mean": 17}, "zero-point_change_eV": -0.02, "rates": {"100 °C": {"prefactor_THz": 5.8, "log10_of_the_rate_per_second": {"r²SCAN": 3.3, "HSE06": 2.6, "DD-PBE0": 2.3, "HISS": 1.5, "HSE06, relaxed": 2.5}, "range_in_decades": 1.8}, "250 °C": {"prefactor_THz": 5.6, "log10_of_the_rate_per_second": {"r²SCAN": 6.0, "HSE06": 5.5, "DD-PBE0": 5.3, "HISS": 4.7, "HSE06, relaxed": 5.5}, "range_in_decades": 1.3}, "400 °C": {"prefactor_THz": 5.6, "log10_of_the_rate_per_second": {"r²SCAN": 7.5, "HSE06": 7.1, "DD-PBE0": 6.9, "HISS": 6.5, "HSE06, relaxed": 7.1}, "range_in_decades": 1.0}}}]}, {"charge": "0", "start": {"vacant_O_site_in_the_perfect_film": {"its_metals_(and_how_many_O_each_has)": "Ga at 1.84 Å (4 O), Zn at 1.96 Å (4 O), Zn at 2.06 Å (4 O), Zn at 2.15 Å (4 O)", "Bader_charge_e": -1.3, "electron's_potential_energy_over_the_mean_at_O_eV": -0.46}, "trapped_electrons": {"of_the_highest_filled_level": "Zn with 2 O has 16% (and gains 0.49 e), Ga with 3 O has 16% (and gains 0.67 e), Zn with 4 O has 4% (and gains 0.00 e)", "closest_of_those_metals": "Zn–Ga at 2.42 Å, against 3.20 in the perfect film"}}, "search": "12 relaxations at neighbouring places, 13 NEBs and 14 saddles", "ionising": "It can give electrons to the conduction band. In r²SCAN the lowest such way found has its top 1.65 eV over the start. That is only an upper bound, and has no rate, since the band lies well over its true edge at this k-point.", "hops": [{"hop": "the vacancy moves", "saddles_on_the_way": 1, "film's_change": {"furthest_move": "O by 2.45 Å", "move_over_0.5_Å": "3 O, 1 Zn and 1 Ga", "bonds_broken": "6 Zn–O", "bonds_made": "1 Ga–O and 4 Zn–O"}, "saddle": {"its_unstable_mode_moves_most": "O", "moving_O's_metals": "Ga at 1.81 Å (3 O), Zn at 1.86 Å (4 O), Zn at 2.09 Å (4 O)", "atoms_within_3.5_Å_of_the_moving_O_xyz": "O 0.00 0.00 0.00; Ga 0.95 -1.47 -0.46; Zn -1.80 0.26 -0.37; Zn 1.04 1.76 -0.43; O -0.81 2.17 -1.21; O 1.21 1.89 1.50; Zn -0.62 1.43 2.21; O 1.58 -1.97 1.23; O -2.25 1.38 1.20; O -0.34 -2.82 -0.80; Zn 0.03 -1.70 2.61; Zn 1.68 -0.67 -2.68; O 0.15 0.06 3.40", "imaginary_wavenumber_cm⁻¹": 40}, "end": {"trapped_electrons": {"of_the_highest_filled_level": "Ga with 3 O has 18% (and gains 0.70 e), Zn with 3 O has 14% (and gains 0.39 e)", "closest_of_those_metals": "Ga–Zn at 2.54 Å, against 3.09 in the perfect film"}, "metals_about_the_emptied_site": "GaZn3"}, "end_over_the_start_eV": {"r²SCAN": 0.88, "HSE06": 0.93, "DD-PBE0": 1.0, "HISS": 1.2, "HSE06, relaxed": 0.93}, "barrier_eV": {"r²SCAN": 1.21, "HSE06": 1.3, "DD-PBE0": 1.36, "HISS": 1.53, "HSE06, relaxed": 1.3}, "barrier's_range_across_methods": {"eV": 0.32, "percent_of_their_mean": 24}, "zero-point_change_eV": -0.05, "rates": {"100 °C": {"prefactor_THz": 19.0, "log10_of_the_rate_per_second": {"r²SCAN": -3.1, "HSE06": -4.3, "DD-PBE0": -5.1, "HISS": -7.4, "HSE06, relaxed": -4.2}, "range_in_decades": 4.3}, "250 °C": {"prefactor_THz": 16.0, "log10_of_the_rate_per_second": {"r²SCAN": 1.5, "HSE06": 0.7, "DD-PBE0": 0.1, "HISS": -1.6, "HSE06, relaxed": 0.7}, "range_in_decades": 3.1}, "400 °C": {"prefactor_THz": 15.0, "log10_of_the_rate_per_second": {"r²SCAN": 4.1, "HSE06": 3.4, "DD-PBE0": 3.0, "HISS": 1.7, "HSE06, relaxed": 3.5}, "range_in_decades": 2.4}}}]}], "note_on_the_runs": "A run of rough relaxations has up to four, with the time of all and the steps of the longest.", "run_times": ["rough r²SCAN relaxations of a search, in our DFT code, 6 runs (149 atoms): 308 to 1,183 s each on 4 vCPUs (AMD EPYC, Intel Xeon).", "rough r²SCAN bands, with their saddles and descents, in our DFT code, 23 runs (149 atoms): 229 to 1,664 s each on 8 vCPUs (AMD EPYC, Intel Xeon).", "rough r²SCAN bands, with their saddles and descents, in our DFT code, 11 runs (149 atoms): 241 to 5,236 s each on 4 vCPUs (AMD EPYC, Intel Xeon).", "r²SCAN saddle search and single point, in our DFT code, 5 runs (149 atoms): 144 to 195 s each on 8 vCPUs (AMD EPYC).", "single points in HSE06, DD-PBE0, HISS, with the search for lower states, in our DFT code, 8 runs (149 atoms): 36 to 43 s each on one H100.", "HSE06 saddle search and single point, in our DFT code, 4 runs (149 atoms): 23 to 33 s each on one H100.", "r²SCAN relaxation and single point, in our DFT code, 4 runs (149 atoms): 123 to 146 s each on 8 vCPUs (AMD EPYC).", "HSE06 relaxation and single point, in our DFT code, 4 runs (149 atoms): 20 to 30 s each on one H100.", "the whole cell's rough r²SCAN force constants, by finite differences, in our DFT code, 6 runs (149 atoms): 134 to 160 s each on one H100."]}